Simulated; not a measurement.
{"reaction": "SiH2I2 + Al(CH3)3 → SiHI2CH3 + AlH(CH3)2", "what": "Exchange of ligands in the gas: H on Si changes places with CH3 on the Al of Al(CH3)3.", "about": "One reaction of two uncharged molecules in the gas. The first is a precursor for atomic layer or chemical vapour deposition, a fragment of one or the product of its earlier exchanges, and the other a co-reactant, etchant, by-product or radical that it may meet. Such reactions run where doses overlap, and are only analogues of those on a surface. The reaction was listed by rule, so the same pair may react faster in another way, and its molecules may never have been made. Each is taken as a monomer, though some, such as BH3 and many of Al's, dimerise. Formulas show which atoms are joined, and no multiple bonds.", "method": {"program": "PySCF 2.15.1, in Gaussian basis sets with density fitting. Elements beyond Kr have scalar-relativistic core potentials, and lighter ones no relativity.", "search": "The learned potential OrbMol-v2 searched each molecule's shapes, conformers and spins. It sought the path from random guesses with the bonds half made, and by drawing the free molecules together, and followed each saddle down on both sides. Isomers of one complex are taken to interconvert freely.", "structures": "The lowest few forms of each molecule and the lowest path's saddles were relaxed in ωB97X-D3(BJ), in def2-TZVP with def2-SVP on C and H. So were that path's intermediates, and the reactants' complex and the deepest one where the potential binds them by over 34 kJ/mol, in one whole spin. That functional also gave the harmonic vibrations (by finite differences), the dipoles, the Mayer bond orders and the Hirshfeld charges, whose free atoms are spherical, spin-restricted Hartree–Fock ones.", "energies": "Single points on those structures in def2-TZVPD, with no counterpoise correction. ωB97M-V is the main method, and each molecule has the spin that is lowest in it. Open shells are unrestricted, and so is a singlet saddle, pair's complex or molecule with a partly filled d shell, where ωB97X-D3(BJ) finds that lower. Those states were tested for stability only in that functional, from which the others start. The d⁰ molecules of Cr, Ru and Os were tested too, unless a doubt says otherwise, but are taken as open shells only where all four functionals prefer that by 8 kJ/mol or more, since exact exchange favours it. Other singlet molecules are restricted and untested. r²SCAN has no exact exchange, and usually puts barriers too low. Spin–orbit coupling is left out, but for the levels of free O, OH and halogen atoms, which are from separate first-order PBE0 runs in our DFT code.", "CCSD(T)": "On restricted Hartree–Fock orbitals with a frozen core, in def2-TZVPP, plus MP2's change on going to def2-QZVPP. It isn't extrapolated to a complete basis. Transition metals' outer s and p shells, and the d shells of Ga to Br and In to I, are correlated in these valence bases with no counterpoise correction, which overbinds their saddles and complexes (by up to 26 kJ/mol, or 39%, in a few tests in MP2).", "thermal_terms": "Ideal gases at 1 bar, of rigid rotors with unscaled harmonic vibrations, each in one conformer. The entropy of modes under about 100 cm⁻¹ is damped by Grimme's formula. All the methods share these terms.", "rates": "Transition-state theory from the free reactants over each saddle, with Eckart's tunnelling. That is in series with their meeting, as hard spheres 5 Å across, and with the products' parting, by detailed balance with such a meeting (or for a single product, with its falling apart at kT/h). They're forward rates, in the limit of high pressure, with any complex in a steady state. An error of 10 kJ/mol changes one eightfold at 300 °C. The shared entropies' error can be tenfold too, and isn't in the spread."}, "known_errors": ["Against measurements on small molecules, ωB97M-V missed three of our five marks. Its reaction enthalpies are off by 7 kJ/mol on average (8%) in 27 cases with no transition metal, which passed, and by 20 (24%) in 14 with one, which missed. Its 16 rates of abstraction are off threefold on average, which passed. Its 12 other rates are off twentyfold, and their changes between like cases by 106%, which missed. The worst are its only two of transition metals: Ti(NMe2)4 with NH3 is ten million times too slow, for no known reason, and Fe(CO)4 with H2, which changes spin, 20,000 times too fast. Its 20 activation energies are off by 7 kJ/mol (42%), which missed. In that order CCSD(T), which lacks that Ti case, is off by 6%, 16%, elevenfold, eightfold and 21%. Four more cases have no calculated rate. Nearly all the rates are of silanes and germanes, and none is of Mo, W, Ru, Rh or Ir, nor of an exchange between centres, a silylation, an addition to an oxo or a transfer of O.", "In 47 random cases with a rate, most of them small, a separate search from other random starts gave one over ten times higher in 1 (2%), by 300,000 times, and over ten times lower in 2.", "DFT refines only the potential's lowest saddle for a stage, unless that fails. "], "molecules": {"SiH2I2": {"spin": "singlet", "reacting_bonds": ["Si–H 1.48 Å, order 0.94"], "charges_e": ["Si +0.24"], "dipole_D": 0.84, "symmetry_number": 2}, "Al(CH3)3": {"spin": "singlet", "reacting_bonds": ["Al–C 1.96 Å, order 1.05"], "dipole_D": 0.01, "symmetry_number": 6}, "SiHI2CH3": {"spin": "singlet", "reacting_bonds": ["Si–C 1.85 Å, order 1.16"], "charges_e": ["Si +0.27"], "dipole_D": 1.86, "symmetry_number": 1}, "AlH(CH3)2": {"spin": "singlet", "reacting_bonds": ["Al–H 1.59 Å, order 0.94"], "charges_e": ["Al +0.55"], "dipole_D": 0.75, "symmetry_number": 2}}, "reaction_enthalpy_at_298_K_kJ_mol": {"ωB97M-V": -13.2, "PW6B95-D3(BJ)": -11.7, "PBE0-D3(BJ)": -13.0, "r²SCAN-D4": -11.0, "CCSD(T)": -12.7, "range": "2.2 kJ/mol, 18% of their mean size", "signs": "agree"}, "of_which_zero_point_kJ_mol": 0.3, "reaction_entropy_at_298_K_J_mol_K": 5.6, "ωB97M-V_reaction_free_energy_at_1_bar_kJ_mol": {"100 °C": -15.5, "200 °C": -16.5, "300 °C": -17.6, "400 °C": -18.7}, "paths": [{"whole_spin": "singlet", "tries": 128, "path": "The lowest found. A lower one may exist.", "stages": [{"saddle_between": "the reactants' complex and the products' complex, by descents in DFT", "imaginary_mode_cm-1": "144i", "enthalpy_over_the_free_reactants_at_298_K_kJ_mol": {"ωB97M-V": 63.7, "PW6B95-D3(BJ)": 51.6, "PBE0-D3(BJ)": 45.8, "r²SCAN-D4": 50.4, "CCSD(T)": 63.0, "range": "17.9 kJ/mol, 33% of their mean size", "signs": "agree"}, "of_which_zero_point_kJ_mol": 11.6, "entropy_at_298_K_J_mol_K": -188.9, "parting": ["Si–H 1.57 Å, order 0.55", "Al–C 2.08 Å, order 0.61"], "forming": ["Si–C 2.22 Å, order 0.59", "Al–H 1.73 Å, order 0.35"], "other_bonds_between_the_two": ["Si–Al 2.60 Å, order 0.28"], "charge_on_the_first_reactants_atoms_e": -0.1, "structure_Å": "I 0.00 0.00 0.00; Si 0.79 1.19 -2.04; H -0.57 1.37 -2.58; H 2.12 0.40 -1.76; I 1.62 3.38 -1.43; Al 2.78 0.13 -3.33; C 4.41 1.18 -3.39; H 4.23 2.24 -3.17; H 5.16 0.81 -2.68; H 4.87 1.13 -4.40; C 1.18 1.12 -4.22; H 1.95 1.07 -5.03; H 0.86 2.17 -4.26; H 0.35 0.48 -4.56; C 2.51 -1.77 -3.65; H 2.59 -2.01 -4.72; H 3.25 -2.38 -3.12; H 1.51 -2.10 -3.31"}], "lowest_complexes_found": [{"what": "the products' complex", "enthalpy_over_the_free_reactants_at_298_K_kJ_mol": {"ωB97M-V": -46.2, "PW6B95-D3(BJ)": -49.0, "PBE0-D3(BJ)": -50.8, "r²SCAN-D4": -43.6, "range": "7.2 kJ/mol, 15% of their mean size", "signs": "agree"}, "entropy_at_298_K_J_mol_K": -163.3, "parting": ["Si–H 2.90 Å, order 0.05", "Al–C 3.89 Å, order 0.00"], "forming": ["Si–C 1.85 Å, order 1.17", "Al–H 1.61 Å, order 0.88"], "other_bonds_between_the_two": ["I–Al 2.85 Å, order 0.33"], "charge_on_the_first_reactants_atoms_e": 0.07}]}], "rates": {"°C": [100, 200, 300, 400], "log10_rate_constant_cm3_per_molecule_and_s": {"ωB97M-V": [-25.2, -23.2, -21.8, -20.8], "PW6B95-D3(BJ)": [-23.5, -21.8, -20.7, -19.9], "PBE0-D3(BJ)": [-22.7, -21.2, -20.2, -19.4], "r²SCAN-D4": [-23.4, -21.7, -20.6, -19.8], "CCSD(T)": [-25.1, -23.1, -21.7, -20.8], "range": [2.5, 2.0, 1.6, 1.4]}, "ωB97M-V_log10_chance_per_collision": [-15.7, -13.7, -12.4, -11.4], "ωB97M-V_limited_at_300_°C_by": "a saddle", "ωB97M-V_tunnelling_factor_at_the_highest_saddle": [1.0, 1.0, 1.0, 1.0]}, "run_times": ["search over shapes, conformers and spins, with the learned potential OrbMol-v2, 4 runs (5 to 13 atoms): 13 to 26 s each on 4 vCPUs (AMD EPYC).", "ωB97X-D3(BJ) relaxations and vibrations, and single points in four functionals, in PySCF, 3 runs (5 to 13 atoms): 106 to 320 s each on 4 vCPUs (AMD EPYC).", "ωB97X-D3(BJ) relaxations and vibrations, and single points in four functionals, in PySCF (8 atoms): 223 s on 8 vCPUs (AMD EPYC).", "search for a reaction's path, with the learned potential OrbMol-v2, 2 runs (18 atoms): 489 to 633 s each on 16 vCPUs (AMD EPYC).", "ωB97X-D3(BJ) saddle search and vibrations, and single points in four functionals, in PySCF (18 atoms): 2,814 s on 8 vCPUs (AMD EPYC).", "ωB97X-D3(BJ) relaxation of a complex, its vibrations, and single points in four functionals, in PySCF (18 atoms): 1,377 s on 8 vCPUs (AMD EPYC).", "CCSD(T) in a triple-zeta basis, and MP2 in that and a quadruple-zeta one, in PySCF (18 atoms): 3,862 s on 32 vCPUs (AMD EPYC).", "CCSD(T) in a triple-zeta basis, and MP2 in that and a quadruple-zeta one, in PySCF, 3 runs (5 to 13 atoms): 122 to 488 s each on 8 vCPUs (AMD EPYC).", "CCSD(T) in a triple-zeta basis, and MP2 in that and a quadruple-zeta one, in PySCF (10 atoms): 158 s on 4 vCPUs (AMD EPYC)."]}